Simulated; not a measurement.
{"series": "The 180° wall on (11-20), the armchair inversion boundary, in AlN with about 17% of its Al replaced, in arrangement 1", "what_changes": "the guests", "about": "These values are gathered from the members' own records, and the series may have further members that aren't given here. A pair of members is compared in the methods that have both. The methods disagree on it if two put it in opposite orders, each by more than any stated margin, and it's otherwise too close to tell if one is within that margin. Signs are counted likewise. A percentage is null where the mean size is within the margin. Agreement between methods doesn't show that they're right.", "quantities": [{"quantity": "the wall's energy, in mJ/m²", "methods_and_checks": ["Plane-wave PAW DFT at 0 K in the DFT code. The structures are r²SCAN+rVV10's, and the other methods are single points on those, scaled to their own lattices. No directly measured wall energy was found to check these against."], "members": [{"member": "B", "r²SCAN+rVV10": 332.0, "r²SCAN": 315.0, "PBEsol": 323.0, "LDA": 343.0, "HSE06": 316.0}, {"member": "Ga", "r²SCAN+rVV10": 316.0, "r²SCAN": 300.0, "PBEsol": 308.0, "LDA": 325.0, "HSE06": 303.0}, {"member": "Gd", "r²SCAN+rVV10": 253.0, "r²SCAN": 242.0, "PBEsol": 239.0, "LDA": 253.0, "HSE06": 239.0}, {"member": "Lu", "r²SCAN+rVV10": 267.0, "r²SCAN": 255.0, "PBEsol": 255.0, "LDA": 269.0, "HSE06": 254.0}, {"member": "Mg and Hf in the ratio 1:1", "r²SCAN+rVV10": 267.0, "r²SCAN": 255.0, "PBEsol": 258.0, "LDA": 271.0, "HSE06": 255.0}, {"member": "Mg and Ti in the ratio 1:1", "r²SCAN+rVV10": 274.0, "r²SCAN": 262.0, "PBEsol": 265.0, "LDA": 278.0, "HSE06": 264.0}, {"member": "Mg and Zr in the ratio 1:1", "r²SCAN+rVV10": 262.0, "r²SCAN": 250.0, "PBEsol": 253.0, "LDA": 265.0, "HSE06": 251.0}, {"member": "Sc", "r²SCAN+rVV10": 260.0, "r²SCAN": 248.0, "PBEsol": 248.0, "LDA": 261.0, "HSE06": 248.0}, {"member": "Sc and B in the ratio 1:1", "r²SCAN+rVV10": 248.0, "r²SCAN": 233.0, "PBEsol": 250.0, "LDA": 267.0, "HSE06": 238.0}, {"member": "Sc and Ga in the ratio 1:1", "r²SCAN+rVV10": 283.0, "r²SCAN": 270.0, "PBEsol": 273.0, "LDA": 288.0, "HSE06": 271.0}, {"member": "Sc and Y in the ratio 1:1", "r²SCAN+rVV10": 251.0, "r²SCAN": 239.0, "PBEsol": 238.0, "LDA": 252.0, "HSE06": 237.0}, {"member": "Y", "r²SCAN+rVV10": 247.0, "r²SCAN": 236.0, "PBEsol": 234.0, "LDA": 247.0, "HSE06": 233.0}, {"member": "Yb", "r²SCAN+rVV10": 263.0, "r²SCAN": 251.0, "PBEsol": 252.0, "LDA": 266.0, "HSE06": 251.0}], "agreement": {"margin": 10.0, "all methods": {"on_each_member's_sign": {"agree": 13, "disagree": 0}, "on_each_pair's_order": {"agree": 50, "disagree": 0, "too_close_to_tell": 28}}, "r²SCAN against r²SCAN+rVV10": {"on_each_member's_sign": {"agree": 13, "disagree": 0}, "on_each_pair's_order": {"agree": 55, "disagree": 0, "too_close_to_tell": 23}, "mean_difference": -12.8, "mean_absolute_difference_as_percent_of_the_mean_size": 4.7, "mean_absolute_difference_in_changes_between_members_as_percent_of_their_mean_size": 7.2}, "PBEsol against r²SCAN+rVV10": {"on_each_member's_sign": {"agree": 13, "disagree": 0}, "on_each_pair's_order": {"agree": 50, "disagree": 0, "too_close_to_tell": 28}, "mean_difference": -9.77, "mean_absolute_difference_as_percent_of_the_mean_size": 3.7, "mean_absolute_difference_in_changes_between_members_as_percent_of_their_mean_size": 14.5}, "LDA against r²SCAN+rVV10": {"on_each_member's_sign": {"agree": 13, "disagree": 0}, "on_each_pair's_order": {"agree": 50, "disagree": 0, "too_close_to_tell": 28}, "mean_difference": 4.77, "mean_absolute_difference_as_percent_of_the_mean_size": 1.8, "mean_absolute_difference_in_changes_between_members_as_percent_of_their_mean_size": 20.6}, "HSE06 against r²SCAN+rVV10": {"on_each_member's_sign": {"agree": 13, "disagree": 0}, "on_each_pair's_order": {"agree": 54, "disagree": 0, "too_close_to_tell": 24}, "mean_difference": -12.5, "mean_absolute_difference_as_percent_of_the_mean_size": 4.6, "mean_absolute_difference_in_changes_between_members_as_percent_of_their_mean_size": 7.3}}}, {"quantity": "the mean barrier to one step of the wall, in mJ/m²", "methods_and_checks": ["Plane-wave PAW DFT at 0 K in the DFT code. The structures are r²SCAN+rVV10's, and the other methods are single points on those, scaled to their own lattices. These barriers are for a periodic cell, and none has been checked against a measurement. In AlN eight defects' effects on one changed by 100% of their mean size, on average, in a cell of twice the area. The wall was held flat, so that all the rows of atoms in one plane reverse together. A wall that moves row by row meets lower barriers."], "members": [{"member": "B", "r²SCAN+rVV10": 284.0, "r²SCAN": 289.0, "PBEsol": 267.0, "LDA": 276.0, "HSE06": 295.0}, {"member": "Ga", "r²SCAN+rVV10": 321.0, "r²SCAN": 321.0, "PBEsol": 294.0, "LDA": 310.0, "HSE06": 318.0}, {"member": "Gd", "note": "Band 2 didn't fully converge, and the largest force at its top is 0.02 eV/Å.", "r²SCAN+rVV10": 245.0, "r²SCAN": 244.0, "PBEsol": 221.0, "LDA": 233.0, "HSE06": 242.0}, {"member": "Lu", "note": "Band 2 didn't fully converge, and the largest force at its top is 0.03 eV/Å.", "r²SCAN+rVV10": 253.0, "r²SCAN": 254.0, "PBEsol": 229.0, "LDA": 240.0, "HSE06": 252.0}, {"member": "Mg and Hf in the ratio 1:1", "r²SCAN+rVV10": 232.0, "r²SCAN": 234.0, "PBEsol": 213.0, "LDA": 222.0, "HSE06": 230.0}, {"member": "Mg and Ti in the ratio 1:1", "r²SCAN+rVV10": 238.0, "r²SCAN": 239.0, "PBEsol": 216.0, "LDA": 226.0, "HSE06": 234.0}, {"member": "Mg and Zr in the ratio 1:1", "r²SCAN+rVV10": 230.0, "r²SCAN": 231.0, "PBEsol": 210.0, "LDA": 219.0, "HSE06": 228.0}, {"member": "Sc", "r²SCAN+rVV10": 249.0, "r²SCAN": 250.0, "PBEsol": 224.0, "LDA": 236.0, "HSE06": 246.0}, {"member": "Sc and B in the ratio 1:1", "r²SCAN+rVV10": 228.0, "r²SCAN": 228.0, "PBEsol": 210.0, "LDA": 222.0, "HSE06": 227.0}, {"member": "Sc and Ga in the ratio 1:1", "r²SCAN+rVV10": 295.0, "r²SCAN": 296.0, "PBEsol": 267.0, "LDA": 281.0, "HSE06": 293.0}, {"member": "Sc and Y in the ratio 1:1", "r²SCAN+rVV10": 236.0, "r²SCAN": 237.0, "PBEsol": 212.0, "LDA": 223.0, "HSE06": 233.0}, {"member": "Y", "r²SCAN+rVV10": 243.0, "r²SCAN": 243.0, "PBEsol": 220.0, "LDA": 231.0, "HSE06": 241.0}, {"member": "Yb", "r²SCAN+rVV10": 251.0, "r²SCAN": 251.0, "PBEsol": 227.0, "LDA": 238.0, "HSE06": 250.0}], "agreement": {"margin": 10.0, "all methods": {"on_each_member's_sign": {"agree": 13, "disagree": 0}, "on_each_pair's_order": {"agree": 48, "disagree": 0, "too_close_to_tell": 30}}, "r²SCAN against r²SCAN+rVV10": {"on_each_member's_sign": {"agree": 13, "disagree": 0}, "on_each_pair's_order": {"agree": 51, "disagree": 0, "too_close_to_tell": 27}, "mean_difference": 0.923, "mean_absolute_difference_as_percent_of_the_mean_size": 0.4, "mean_absolute_difference_in_changes_between_members_as_percent_of_their_mean_size": 4.7}, "PBEsol against r²SCAN+rVV10": {"on_each_member's_sign": {"agree": 13, "disagree": 0}, "on_each_pair's_order": {"agree": 48, "disagree": 0, "too_close_to_tell": 30}, "mean_difference": -22.7, "mean_absolute_difference_as_percent_of_the_mean_size": 8.9, "mean_absolute_difference_in_changes_between_members_as_percent_of_their_mean_size": 12.9}, "LDA against r²SCAN+rVV10": {"on_each_member's_sign": {"agree": 13, "disagree": 0}, "on_each_pair's_order": {"agree": 50, "disagree": 0, "too_close_to_tell": 28}, "mean_difference": -11.4, "mean_absolute_difference_as_percent_of_the_mean_size": 4.5, "mean_absolute_difference_in_changes_between_members_as_percent_of_their_mean_size": 8.1}, "HSE06 against r²SCAN+rVV10": {"on_each_member's_sign": {"agree": 13, "disagree": 0}, "on_each_pair's_order": {"agree": 53, "disagree": 0, "too_close_to_tell": 25}, "mean_difference": -1.23, "mean_absolute_difference_as_percent_of_the_mean_size": 1.1, "mean_absolute_difference_in_changes_between_members_as_percent_of_their_mean_size": 9.9}}}]}